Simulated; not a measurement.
{"formula": "Ca4Au5Zn3", "space_group": "Pm", "property": "plasma frequency and Fermi velocity", "method": {"name": "r²SCAN", "program": "The DFT code and BoltzTraP2 26.3.1", "known_error": "In our tests on 28 metals, its plasma frequencies missed the measured ones by 13% in the median and were mostly too high, most of all in the magnets Fe and FeSn, at 1.7 and 2.6 times the measured."}, "notes": ["BoltzTraP2 interpolated the bands from 1617 irreducible k-points. The sums over the Fermi surface are at 300 K, without spin–orbit coupling. The plasma frequency is Drude's, unscreened. All electrons are taken to have one mean free path λ, which isn't calculated. Correlations that make electrons heavier are left out."], "structure": {"cell": {"a": 7.201, "b": 4.5, "c": 7.939, "beta": 90.56}, "sites": [["Ca", "1a", 0, 0, 0], ["Ca", "1a", 0.4973, 0, 0.8974], ["Ca", "1b", 0.0177, 0.5, 0.3889], ["Ca", "1b", 0.5084, 0.5, 0.4908], ["Au", "1a", 0.204, 0, 0.6185], ["Au", "1a", 0.3118, 0, 0.2842], ["Au", "1a", 0.7261, 0, 0.2921], ["Au", "1b", 0.2969, 0.5, 0.0774], ["Au", "1b", 0.7875, 0.5, 0.7922], ["Zn", "1a", 0.8239, 0, 0.6181], ["Zn", "1b", 0.1676, 0.5, 0.7724], ["Zn", "1b", 0.6838, 0.5, 0.1159]], "relaxed_in": "r²SCAN", "starting_structure": "a guess, made by putting other elements into another crystal's structure, and relaxing or resizing it with learned potentials"}, "values": {"plasma_frequency_eV": 4.61, "rms_fermi_velocity_1e5_m_per_s": 5.89, "resistivity_times_mean_free_path_1e-16_ohm_m2": 14.5, "lowest_plasma_frequency_eV": 4.09, "highest_plasma_frequency_eV": 5.32, "resistivity_times_mean_free_path_along_best_axis_1e-16_ohm_m2": 11.5, "resistivity_times_mean_free_path_along_worst_axis_1e-16_ohm_m2": 18.2}, "ground_state": {"method": "r²SCAN", "program": "dft", "energy_above_hull_meV_per_atom": 1, "magnetic_order": "none"}, "notes_on_the_results": {"notes": ["The plasma frequency is 5.32 eV along b, 4.34 at 17° from a and 4.09 at 17° from the normal to the ab plane, with a root mean square of 4.61. On their own k-mesh, these sums have 0.50 states per eV and atom at the Fermi level.", "The resistivity times λ is 11.5 × 10⁻¹⁶ Ω m² along b, 15.6 at 10° from a and 18.2 at 10° from the normal to the ab plane, with a harmonic mean of 14.5."]}, "run_times": {"this_property": ["r²SCAN single point with band energies, 8 runs (12 atoms, 168 k-points): from 22 s (bands at 320 k-points) to 66 s (bands at 808 k-points) on 16 vCPUs (AMD EPYC), summing to 5.3 min.", "BoltzTraP2, band interpolation and Boltzmann transport, 4 runs (12 atoms, 8 bands): from 4 s (88 irreducible k-points) to 14 s (1,617 irreducible k-points) on 4 vCPUs (AMD EPYC), summing to 30 s.", "Together these used 87 vCPU-minutes."]}}